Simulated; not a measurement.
{"material": "Cmcm TlI(001) on P2₁/m V₂O₅(001)", "family": "junctions of semiconductors and insulators", "design": {"substrate": "V2O5", "film": "TlI", "fit": 1}, "method": "One abrupt interface between two stoichiometric slabs in vacuum, at 0 K, with the film strained to the substrate. Indices are on the axes of each space group's standard setting. Each crystal was relaxed beforehand in r²SCAN+rVV10 in VASP. The learned potential PET-MAD ranked its faces and endings, and with D3 chose the arrangement, and but for magnetic metals and some other magnets set the film's thinning and inner displacements and each slab's far face, which DFT holds as they are. r²SCAN+rVV10 in our DFT code (PAW, 480 eV, dipole correction) relaxed up to 6 Å on each side of the interface, and the same atoms of each slab alone, for up to three pairs of endings. The values are those of the pair with the highest work of separation less the cost of its two cuts, which is the potential's less what the bare slabs gain in DFT. Band edges are those of the unstrained bulk crystals in HSE06, plus any spin–orbit shift, lined up by the atoms' potentials in each slab's middle, and followed to the interface along any field there. The spin–orbit shifts of TlI are HSE06's own, on that build. They're how far the whole zone's edges move, against the mean potential, when the coupling is turned on.", "check_against_measurements": {"summary": "The valence offsets were compared with published measurements on 103 pairs, whatever face was measured, and the conduction offsets on 40, many of them derived from measured gaps. They were 0.91 and 0.93 eV off (root mean square). Half of the valence offsets were within 0.38 eV, but 19 missed by over 1 eV, and the worst by 3.9 eV. Sorted afterwards, those with a face that is said to be made neutral by a partly filled plane, or with a warning of a field, did no better than predicting no change, and those with a gap of over 6 eV were about 1.2 eV off. The work and the dipole are unchecked. About a fifth of the library was added after this comparison: most of its magnets, ordered alloys and semimetals, every crystal of over 24 atoms, and those with Pr, Nd or a noble gas.", "properties": {"valence offset": {"bar": "missed, with a mean error in a change of 0.92 eV, against a bar of 0.35 and 1.76 for predicting no change", "least_change_taken_as_resolved": "0.95 eV"}, "conduction offset": {"bar": "missed, with a mean error in a change of 0.70 eV, against a bar of 0.35 and 1.42 for predicting no change", "least_change_taken_as_resolved": "0.95 eV"}}}, "known_limit": "Our DFT code often warns that a k-mesh, which is shifted off Γ, lacks the crystal's symmetry. For 107 bulk crystals with that warning, the HSE06 gaps were within 0.1 eV of VASP's. Its effect on the slabs is untested.", "warnings": ["Nothing tests how far the two crystals would react in time, or whether this interface could be grown. Other faces, endings or oxygen contents can give very different values."], "caution": "Some of these results are doubtful; see the notes after them.", "substrate": {"formula": "V2O5", "space_group": "P2_1/m", "lattice_lengths_A": [6.248, 3.549, 6.996], "face": "(001)", "cells_in_the_ending": 1, "outer_planes_before_relaxing": "O, VO at 1.5 Å, O₂ at 2.2 Å, V at 2.8 Å", "on_the_relaxed_bare_face": "each element's outermost atom lies at a depth of 0.0 Å for O and 1.5 Å for V", "hse06_gap_eV": 2.83, "r2scan_rvv10_gap_without_spin_orbit_coupling_eV": 1.75, "spin_orbit_coupling_included": false, "bare_ionisation_energy_eV": 9.77, "bare_electron_affinity_eV": 6.94}, "film": {"formula": "TlI", "space_group": "Cmcm", "lattice_lengths_A": [4.593, 12.852, 5.215], "face": "(001)", "cells_in_the_ending": 1, "outer_planes_before_relaxing": "TlI, TlI at 2.6 Å", "on_the_relaxed_bare_face": "each element's outermost atom lies at a depth of 0.0 Å for I and 0.1 Å for Tl", "note": "The lattice lengths are the unstrained crystal's, and the bare levels the strained film's.", "hse06_gap_eV": 2.14, "r2scan_rvv10_gap_without_spin_orbit_coupling_eV": 2.4, "spin_orbit_coupling_included": true, "bare_ionisation_energy_eV": 5.59, "bare_electron_affinity_eV": 3.45}, "fit": "3 cells of TlI(001) on 4 of V₂O₅(001), with [310] along [1-20], in 88.7 Å² and 210 atoms; the film is strained by +3.0% and −2.8% in the plane and −0.8% along its normal", "values": {"valence_offset_eV": 2.71, "conduction_offset_eV": 2.03, "work_of_separation_J_per_m2": 0.3, "shortest_distance_across_A": 2.63, "interface_dipole_eV": -1.46, "alignment": "staggered (type II), with the lower conduction edge in V₂O₅ and the higher valence edge in TlI"}, "standard_errors": {"valence_offset_eV": 0.2, "conduction_offset_eV": 0.2, "interface_dipole_eV": 0.2}, "definitions": {"valence_offset_eV": "The film's valence edge less the substrate's.", "conduction_offset_eV": "The film's conduction edge less the substrate's.", "work_of_separation_J_per_m2": "The energy to part the interface into two relaxed slabs, with the film still strained.", "shortest_distance_across_A": "The shortest distance between an atom of the substrate and one of the film.", "interface_dipole_eV": "How far joining raises the film's levels against the substrate's, from where a common vacuum level puts them.", "standard_errors": "Rough allowances for tied endings, a field in a slab, charge in r²SCAN's bands or a semimetal's gap on the k-mesh. They aren't statistical, and leave out the method's own error."}, "search": ["the learned potential PET-MAD, with D3's dispersion, relaxed 32 placings, and has a work of separation of 0.46 J/m² for this one", "V₂O₅ ends, before relaxing and in one cell of its face, in O, VO at 1.5 Å, O₂ at 2.2 Å, V at 2.8 Å", "TlI ends, before relaxing and in one cell of its face, in TlI, TlI at 2.6 Å"], "other_endings": [], "bonding": "shortest distance across 2.63 Å (Tl–O, the film's atom first); contacts within 1.17 times their covalent radii and 0.7 Å of both atoms' shortest: none", "structure": {"cell_A": [[7.098, 6.248, 0.0], [-7.098, 6.248, 0.0], [0.0, 0.0, 51.84]], "symbols": "O O V O O V O O V O O V O O O O V O O V O O V O O V O O O O V O O V O O V O O V O O O O V O O V O O V O O V O O O O V O O V O O V O O V O O O O V O O V O O V O O V O O O O V O O V O O V O O V O O O O V O O V O O V O O V O O O O V O O V O O V O O V O O O O V O O V O O V O O V O O O O V O O V O O V O O V O O O O V O O V O O V O O V O O Tl I Tl I Tl I Tl I Tl I Tl I Tl I Tl I Tl I Tl I Tl I Tl I Tl I Tl I Tl I Tl I Tl I Tl I Tl I Tl I Tl I", "substrate_atoms": 168, "positions_from_the_learned_potential_A": [[-0.88, 8.13, 6.5], [6.21, 5.88, 7.88], [-0.89, 7.73, 8.01], [-2.66, 7.76, 8.62], [-0.89, 9.63, 8.75], [-0.89, 11.16, 9.3], [4.43, 5.21, 9.77], [-0.89, 7.07, 10.25], [-2.67, 7.38, 10.69], [-2.66, 8.91, 11.22], [-0.89, 10.78, 11.39], [4.43, 4.57, 12.0], [-2.66, 6.4, 12.12], [-0.89, 8.2, 13.5], [4.44, 4.15, 13.51], [6.21, 5.95, 14.88], [-0.89, 7.8, 15.02], [-2.66, 7.81, 15.62], [-0.89, 9.67, 15.77], [-0.89, 11.22, 16.31], [4.44, 5.29, 16.78], [-0.89, 7.1, 17.22], [-2.66, 7.41, 17.69], [-2.66, 8.96, 18.22], [-0.89, 10.83, 18.38], [4.44, 4.58, 18.98], [-2.66, 6.44, 19.12], [-0.89, 8.24, 20.49], [4.44, 4.18, 20.5], [6.22, 6.01, 21.89], [-0.89, 7.86, 22.0], [-2.67, 7.88, 22.63], [-0.88, 9.75, 22.78], [-0.88, 11.28, 23.3], [4.44, 5.34, 23.78], [-0.89, 7.23, 24.25], [-2.66, 7.54, 24.66], [-2.67, 9.05, 25.22], [-0.89, 10.92, 25.4], [4.43, 4.76, 25.96], [-2.64, 6.55, 26.13], [4.39, 4.29, 27.47], [-4.43, 8.13, 6.5], [2.66, 5.88, 7.88], [-4.43, 7.73, 8.01], [0.89, 1.51, 8.62], [2.66, 3.38, 8.75], [2.66, 4.91, 9.3], [0.88, 5.21, 9.77], [-4.44, 7.07, 10.25], [0.88, 1.13, 10.69], [0.89, 2.66, 11.22], [2.66, 4.53, 11.39], [0.88, 4.57, 12.0], [-6.21, 6.4, 12.12], [-4.44, 8.2, 13.5], [0.89, 4.15, 13.51], [2.66, 5.95, 14.88], [-4.44, 7.8, 15.02], [0.89, 1.56, 15.62], [2.66, 3.43, 15.77], [2.66, 4.97, 16.31], [0.89, 5.29, 16.78], [-4.44, 7.1, 17.22], [0.89, 1.16, 17.69], [0.89, 2.71, 18.22], [2.66, 4.58, 18.38], [0.89, 4.58, 18.98], [-6.21, 6.44, 19.12], [-4.44, 8.24, 20.49], [0.89, 4.18, 20.5], [2.67, 6.02, 21.89], [-4.44, 7.86, 22.0], [0.89, 1.63, 22.63], [2.66, 3.5, 22.76], [2.67, 5.03, 23.29], [0.89, 5.34, 23.75], [-4.44, 7.2, 24.26], [0.89, 1.27, 24.67], [0.89, 2.79, 25.21], [2.66, 4.68, 25.34], [0.89, 4.75, 25.93], [-6.21, 6.54, 26.14], [0.89, 4.27, 27.43], [2.66, 8.13, 6.5], [-4.44, 5.88, 7.88], [2.66, 7.73, 8.01], [0.89, 7.76, 8.62], [2.66, 9.63, 8.75], [-4.44, 4.91, 9.3], [0.88, 11.46, 9.77], [2.66, 7.07, 10.25], [0.88, 7.38, 10.69], [0.89, 8.91, 11.22], [-4.44, 4.53, 11.39], [0.88, 10.82, 12.0], [0.89, 6.4, 12.12], [2.66, 8.2, 13.5], [0.89, 10.4, 13.51], [-4.44, 5.95, 14.88], [2.66, 7.8, 15.02], [0.89, 7.81, 15.62], [2.66, 9.67, 15.77], [-4.44, 4.97, 16.31], [0.89, 11.54, 16.78], [2.66, 7.1, 17.22], [0.89, 7.41, 17.69], [0.89, 8.96, 18.22], [-4.44, 4.58, 18.38], [0.89, 10.83, 18.98], [0.89, 6.44, 19.12], [2.66, 8.24, 20.49], [0.89, 10.43, 20.5], [-4.44, 6.01, 21.89], [2.66, 7.86, 22.0], [0.89, 7.89, 22.62], [2.66, 9.75, 22.78], [-4.44, 5.03, 23.3], [0.89, 11.59, 23.79], [2.66, 7.23, 24.25], [0.89, 7.55, 24.66], [0.89, 9.06, 25.24], [-4.43, 4.67, 25.41], [0.89, 10.99, 26.0], [0.89, 6.54, 26.11], [0.9, 10.53, 27.52], [-0.88, 1.88, 6.5], [-0.89, 5.88, 7.88], [-0.89, 1.48, 8.01], [4.43, 7.76, 8.62], [-0.89, 3.38, 8.75], [-0.89, 4.91, 9.3], [-2.66, 5.21, 9.77], [-0.89, 0.82, 10.25], [4.43, 7.38, 10.69], [-2.66, 2.66, 11.22], [-0.89, 4.53, 11.39], [-2.66, 4.57, 12.0], [4.44, 6.4, 12.12], [-0.89, 1.95, 13.5], [-2.66, 4.15, 13.51], [-0.89, 5.95, 14.88], [-0.89, 1.55, 15.02], [4.44, 7.81, 15.62], [-0.89, 3.43, 15.77], [-0.89, 4.97, 16.31], [-2.66, 5.29, 16.78], [-0.89, 0.85, 17.22], [4.44, 7.41, 17.69], [-2.66, 2.71, 18.22], [-0.89, 4.58, 18.38], [-2.66, 4.58, 18.98], [4.44, 6.44, 19.12], [-0.89, 1.99, 20.49], [-2.66, 4.18, 20.5], [-0.89, 6.02, 21.89], [-0.89, 1.61, 22.0], [4.44, 7.88, 22.62], [-0.89, 3.5, 22.76], [-0.89, 5.03, 23.29], [-2.66, 5.34, 23.78], [-0.89, 0.95, 24.26], [4.43, 7.54, 24.66], [-2.65, 2.8, 25.22], [-0.88, 4.68, 25.34], [-2.65, 4.76, 25.96], [4.43, 6.55, 26.13], [-2.59, 4.29, 27.47], [0.91, 3.39, 45.26], [0.92, 6.74, 45.34], [-1.45, 7.0, 42.8], [-1.45, 3.75, 42.75], [0.92, 3.31, 40.15], [0.92, 6.56, 40.15], [-1.45, 6.95, 37.56], [-1.45, 3.69, 37.56], [0.92, 3.31, 34.97], [0.92, 6.56, 34.97], [-1.46, 7.04, 32.23], [-1.49, 3.78, 32.51], [0.9, 3.37, 29.89], [0.92, 6.71, 29.88], [-1.45, 9.63, 45.26], [5.65, 6.74, 45.34], [3.29, 7.0, 42.8], [3.28, 3.75, 42.75], [-1.45, 9.55, 40.15], [5.65, 6.56, 40.15], [3.29, 6.95, 37.56], [3.29, 3.69, 37.56], [-1.45, 9.55, 34.97], [5.65, 6.56, 34.97], [3.3, 7.04, 32.23], [3.32, 3.78, 32.51], [-1.28, 9.71, 29.6], [5.66, 6.82, 29.83], [-3.82, 3.39, 45.26], [-3.81, 6.74, 45.34], [-6.18, 7.0, 42.8], [0.92, 10.0, 42.75], [3.29, 9.55, 40.15], [-3.81, 6.56, 40.15], [-6.18, 6.95, 37.56], [0.92, 9.94, 37.56], [3.29, 9.55, 34.97], [-3.81, 6.56, 34.97], [-6.18, 7.02, 32.25], [0.91, 10.03, 32.55], [3.09, 9.72, 29.61], [-3.83, 6.83, 29.83]], "relaxed_positions_A": [[-0.88, 8.13, 6.5], [6.21, 5.88, 7.88], [-0.89, 7.73, 8.01], [-2.66, 7.76, 8.62], [-0.89, 9.63, 8.75], [-0.89, 11.16, 9.3], [4.43, 5.21, 9.77], [-0.89, 7.07, 10.25], [-2.67, 7.38, 10.69], [-2.66, 8.91, 11.22], [-0.89, 10.78, 11.39], [4.43, 4.57, 12.0], [-2.66, 6.4, 12.12], [-0.89, 8.2, 13.5], [4.44, 4.15, 13.51], [6.21, 5.95, 14.88], [-0.89, 7.8, 15.02], [-2.66, 7.81, 15.62], [-0.89, 9.67, 15.77], [-0.89, 11.22, 16.31], [4.44, 5.29, 16.78], [-0.89, 7.1, 17.22], [-2.66, 7.41, 17.69], [-2.66, 8.96, 18.22], [-0.89, 10.83, 18.38], [4.44, 4.58, 18.98], [-2.66, 6.44, 19.12], [-0.89, 8.24, 20.49], [4.44, 4.18, 20.5], [6.22, 6.01, 21.89], [-0.89, 7.87, 22.01], [-2.66, 7.88, 22.61], [-0.88, 9.75, 22.78], [-0.88, 11.28, 23.31], [4.44, 5.34, 23.78], [-0.89, 7.19, 24.23], [-2.66, 7.5, 24.68], [-2.66, 9.02, 25.24], [-0.89, 10.9, 25.42], [4.43, 4.69, 25.97], [-2.65, 6.52, 26.12], [4.37, 4.26, 27.49], [-4.43, 8.13, 6.5], [2.66, 5.88, 7.88], [-4.43, 7.73, 8.01], [0.89, 1.51, 8.62], [2.66, 3.38, 8.75], [2.66, 4.91, 9.3], [0.88, 5.21, 9.77], [-4.44, 7.07, 10.25], [0.88, 1.13, 10.69], [0.89, 2.66, 11.22], [2.66, 4.53, 11.39], [0.88, 4.57, 12.0], [-6.21, 6.4, 12.12], [-4.44, 8.2, 13.5], [0.89, 4.15, 13.51], [2.66, 5.95, 14.88], [-4.44, 7.8, 15.02], [0.89, 1.56, 15.62], [2.66, 3.43, 15.77], [2.66, 4.97, 16.31], [0.89, 5.29, 16.78], [-4.44, 7.1, 17.22], [0.89, 1.16, 17.69], [0.89, 2.71, 18.22], [2.66, 4.58, 18.38], [0.89, 4.58, 18.98], [-6.21, 6.44, 19.12], [-4.44, 8.24, 20.49], [0.89, 4.18, 20.5], [2.67, 6.01, 21.88], [-4.44, 7.86, 22.01], [0.89, 1.63, 22.62], [2.67, 3.5, 22.76], [2.67, 5.03, 23.29], [0.89, 5.34, 23.76], [-4.43, 7.17, 24.24], [0.89, 1.23, 24.69], [0.89, 2.77, 25.22], [2.66, 4.65, 25.35], [0.89, 4.69, 25.93], [-6.21, 6.52, 26.14], [0.89, 4.25, 27.45], [2.66, 8.13, 6.5], [-4.44, 5.88, 7.88], [2.66, 7.73, 8.01], [0.89, 7.76, 8.62], [2.66, 9.63, 8.75], [-4.44, 4.91, 9.3], [0.88, 11.46, 9.77], [2.66, 7.07, 10.25], [0.88, 7.38, 10.69], [0.89, 8.91, 11.22], [-4.44, 4.53, 11.39], [0.88, 10.82, 12.0], [0.89, 6.4, 12.12], [2.66, 8.2, 13.5], [0.89, 10.4, 13.51], [-4.44, 5.95, 14.88], [2.66, 7.8, 15.02], [0.89, 7.81, 15.62], [2.66, 9.67, 15.77], [-4.44, 4.97, 16.31], [0.89, 11.54, 16.78], [2.66, 7.1, 17.22], [0.89, 7.41, 17.69], [0.89, 8.96, 18.22], [-4.44, 4.58, 18.38], [0.89, 10.83, 18.98], [0.89, 6.44, 19.12], [2.66, 8.24, 20.49], [0.89, 10.43, 20.5], [-4.44, 6.01, 21.89], [2.66, 7.87, 22.01], [0.89, 7.88, 22.61], [2.66, 9.75, 22.78], [-4.44, 5.04, 23.31], [0.89, 11.59, 23.8], [2.66, 7.19, 24.23], [0.89, 7.51, 24.68], [0.89, 9.03, 25.26], [-4.43, 4.65, 25.42], [0.89, 10.94, 26.01], [0.89, 6.52, 26.11], [0.89, 10.5, 27.54], [-0.88, 1.88, 6.5], [-0.89, 5.88, 7.88], [-0.89, 1.48, 8.01], [4.43, 7.76, 8.62], [-0.89, 3.38, 8.75], [-0.89, 4.91, 9.3], [-2.66, 5.21, 9.77], [-0.89, 0.82, 10.25], [4.43, 7.38, 10.69], [-2.66, 2.66, 11.22], [-0.89, 4.53, 11.39], [-2.66, 4.57, 12.0], [4.44, 6.4, 12.12], [-0.89, 1.95, 13.5], [-2.66, 4.15, 13.51], [-0.89, 5.95, 14.88], [-0.89, 1.55, 15.02], [4.44, 7.81, 15.62], [-0.89, 3.43, 15.77], [-0.89, 4.97, 16.31], [-2.66, 5.29, 16.78], [-0.89, 0.85, 17.22], [4.44, 7.41, 17.69], [-2.66, 2.71, 18.22], [-0.89, 4.58, 18.38], [-2.66, 4.58, 18.98], [4.44, 6.44, 19.12], [-0.89, 1.99, 20.49], [-2.66, 4.18, 20.5], [-0.89, 6.01, 21.88], [-0.88, 1.62, 22.01], [4.44, 7.88, 22.61], [-0.89, 3.5, 22.75], [-0.89, 5.03, 23.29], [-2.66, 5.34, 23.78], [-0.89, 0.92, 24.24], [4.44, 7.5, 24.68], [-2.66, 2.78, 25.24], [-0.88, 4.66, 25.35], [-2.65, 4.69, 25.97], [4.42, 6.52, 26.12], [-2.59, 4.26, 27.49], [0.91, 3.48, 45.15], [0.91, 6.84, 45.23], [-1.45, 7.09, 42.69], [-1.45, 3.85, 42.64], [0.92, 3.4, 40.04], [0.92, 6.66, 40.04], [-1.45, 7.04, 37.45], [-1.45, 3.79, 37.45], [0.92, 3.4, 34.86], [0.92, 6.66, 34.86], [-1.47, 7.06, 32.18], [-1.55, 3.84, 32.33], [0.92, 3.34, 29.92], [0.92, 6.74, 29.8], [-1.46, 9.73, 45.15], [5.65, 6.84, 45.23], [3.28, 7.09, 42.69], [3.28, 3.85, 42.64], [-1.45, 9.65, 40.04], [5.65, 6.66, 40.04], [3.28, 7.04, 37.45], [3.28, 3.79, 37.45], [-1.45, 9.65, 34.86], [5.65, 6.66, 34.86], [3.31, 7.06, 32.18], [3.38, 3.84, 32.33], [-1.3, 9.7, 29.65], [5.67, 6.79, 29.73], [-3.82, 3.48, 45.15], [-3.82, 6.84, 45.23], [-6.18, 7.09, 42.69], [0.91, 10.09, 42.64], [3.28, 9.65, 40.04], [-3.82, 6.66, 40.04], [-6.18, 7.04, 37.45], [0.92, 10.03, 37.45], [3.28, 9.65, 34.86], [-3.82, 6.66, 34.86], [-6.18, 7.03, 32.25], [0.91, 10.08, 32.36], [3.12, 9.7, 29.66], [-3.83, 6.79, 29.74]], "largest_force_eV_per_A": 0.041}, "notes_on_the_results": {"warnings": ["In r²SCAN's narrower gaps the two crystals' bands overlap, so charge that passes between them may make the offsets too small.", "The comparison with measurements had no search of the whole zone, and took every spin–orbit shift from r²SCAN, so it doesn't test how the edges of TlI are found here."]}, "run_times": ["structure search with the learned potential PET-MAD and D3 (210 atoms): 534 s on 16 vCPUs (AMD EPYC).", "r²SCAN+rVV10 potentials and edges of a bulk crystal in our DFT code, 2 runs (4 to 14 atoms): 6 s each on 16 vCPUs (AMD EPYC).", "HSE06 band edges of a bulk crystal in our DFT code, 2 runs (4 to 14 atoms): 11 to 13 s each on 16 vCPUs (AMD EPYC).", "r²SCAN+rVV10 relaxation of a slab in our DFT code, 3 runs (42 to 210 atoms): 34 to 511 s each on 16 vCPUs (AMD EPYC, Intel Xeon).", "r²SCAN+rVV10 single point of a slab in our DFT code, 3 runs (42 to 210 atoms): 28 to 167 s each on 16 vCPUs (AMD EPYC, Intel Xeon).", "HSE06 band edges of V₂O₅, at listed points and over the zone, in our DFT code (14 atoms): 12 s on 16 vCPUs (AMD EPYC).", "HSE06 band edges of TlI, at listed points and over the zone, in our DFT code (4 atoms): 14 s on 16 vCPUs (Intel Xeon).", "HSE06 band edges of TlI over the zone, without and with spin–orbit coupling, each started from r²SCAN, in our DFT code (4 atoms): 87 s on 16 vCPUs (Intel Xeon)."]}